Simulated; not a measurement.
{"property": "how strain changes a point defect's energies", "host": "zircon-type HfSiO4", "formula": "HfSiO4", "defect": "Zn on a site of Hf", "symbol": "Zn_Hf", "method": "Plane-wave PAW DFT, in a supercell of 180 sites with one k-point away from Γ, Gaussian smearing of 0.01 eV and no symmetry, at 0 K and without vibrations, dispersion or spin–orbit coupling. Each charge starts from its own lowest site, structure and spin, which a search of many sites, rebonded shapes and random moves had found in r²SCAN and HSE06, without strain. HSE06 relaxed the atoms to 0.005 eV/Å without strain, and to 0.01 at each strain of the series. DD-r²SCAN and r²SCAN each moved the atoms again, without strain. Each method has its own lattice and elastic constants, and its cutoff's middle is 510 eV in HSE06, 570 eV in DD-r²SCAN and 570 eV in r²SCAN. DD-r²SCAN is a dielectric-dependent global hybrid on r²SCAN, whose 26.9% of exact exchange is the inverse of r²SCAN's optical permittivity. Each relaxed cell was searched for lower electronic states. A strained one starts from the unstrained structure and magnetic order, so another form may come lower under strain. Dipoles come from the stress less the perfect supercell's, averaged over the defect's own symmetry. Charged formation energies have Kumagai and Oba's correction, with r²SCAN's static permittivity and its slope in the strain. Their dipoles take the band edge's own slope, in place of the program's estimated offset.", "known_error": "Against measurements, and as a share of their mean size, HSE06 missed the volumes of 12 dopants in Si, Ge, GaAs and diamond by 20% on average, the pressure shifts of 16 levels in Si, Ge, GaAs and InP by 19%, and the traceless dipoles of 6 defects in Si and diamond by 26%, with every clear sign right. Most of those levels' shifts are largely the band's own. No other host was checked, and so no oxide or nitride.", "definitions": "Strain and stress are positive in tension. The conventional cell's a lies along x and its b in the plane of x and y, and tensors are listed as xx, yy, zz, yz, xz and xy. The elastic dipole is minus the formation energy's slope in the strain, with the atoms' chemical potentials fixed. The relaxation volume is that energy's slope in the pressure, where 1 Å³ is 6.24 meV/GPa. It's the crystal's change of volume at a fixed number of sites. An atom's listed neighbours are only its nearest, and may leave out bonds that are over about a tenth longer. A charged defect's values depend on where its electrons go, and have the Fermi level tied to the valence band's top unless they name the conduction band. Where a strain splits either edge, dipoles and slopes take its mean, while the series takes the highest valence state and the lowest conduction one. Under biaxial strain the crystal is a film on the named plane with a free face, and under uniaxial stress a bar along the named direction with free sides, both by linear elasticity. Slopes are for the printed orientation under each equivalent plane or direction. The series takes at each sign the one that lowers the energy most, as if the defect could turn. Each charge is oriented and turned by itself, so the difference of two charges' printed slopes needn't be a level's. The values hold only for the printed form and its copies under the host's symmetry. Any form on an unlike site or along an unlike bond wasn't strained, though it can lie close in energy and have slopes of the other sign.", "notes": ["By the search it can also take the charge +1 and +2, at which it wasn't strained."], "host_crystal": {"space_group": "I4_1/amd", "a_b_c_Å": {"HSE06": [6.591, 6.591, 5.958], "DD-r²SCAN": [6.552, 6.552, 5.937], "r²SCAN": [6.581, 6.581, 5.971]}, "volume_per_atom_Å3": {"HSE06": 10.78, "DD-r²SCAN": 10.62, "r²SCAN": 10.78}, "bulk_modulus_GPa": {"HSE06": 231, "DD-r²SCAN": 248, "r²SCAN": 235}, "elastic_constants_in_HSE06_GPa": {"C11": 438, "C12": 66, "C13": 155, "C33": 507, "C44": 116, "C66": 53}, "band_gap_eV": {"HSE06": 7.24, "DD-r²SCAN": 8.67, "r²SCAN": 5.99}, "gap_under_pressure_meV_per_GPa": {"HSE06": 24.6, "DD-r²SCAN": 24.3, "r²SCAN": 24.8}, "dipole_to_add_per_unit_charge_for_the_conduction_band_in_HSE06_eV": [5.8, 5.8, 5.3, 0.0, 0.0, 0.0]}, "states": [{"charge": 0, "net_spin_μB": 0, "structure_in_HSE06": {"point_group_within_0.1_Å": "1", "in_words": "One Zn has 6 O at 1.99 to 2.27 Å, and lies 0.35 Å from a site of Hf, which in the perfect crystal has 8 neighbours at a mean 2.19 Å. One O lies between the sites, with 1 O at 1.45 Å and 1 Si at 1.73 Å. A site of O, which in the perfect crystal has 3 neighbours at a mean 2.00 Å, is empty, with 1 Si at 1.58 Å, 1 Hf at 2.39 Å and 1 Zn at 2.40 Å from its middle. The host's other largest moves are O by 0.62 Å and O by 0.48 Å.", "nearest_atoms_Å": ["Zn -1.34 -0.21 -0.65", "O 0.38 0.31 0.64", "O -0.52 0.96 1.57", "Si 1.98 -0.02 1.23", "O 2.92 -0.09 -0.05", "O -3.22 -0.07 -0.01", "O -1.11 -2.22 -0.79", "O -2.38 -0.11 -2.46", "O -1.16 2.00 -0.73", "O 0.16 -0.10 -2.35", "Hf 2.18 -0.10 -2.04"]}, "Bader_charges_and_volumes_in_HSE06": "Zn +1.48 e and 8.6 Å³; O -0.84 e and 11.5 Å³; the perfect host's Hf +2.85 e and 9.4 Å³; the perfect host's O -1.54 e and 13.1 Å³; the perfect host's Si +3.30 e and 2.8 Å³", "elastic_dipole_eV": {"HSE06": [-0.8, 5.9, 11.7, -0.8, 1.3, 2.2], "DD-r²SCAN": [-2.9, 4.2, 10.6, -0.7, 1.7, 2.4], "r²SCAN": [-2.4, 4.2, 10.2, -0.8, 1.6, 2.3]}, "relaxation_volume_Å3": {"HSE06": 3.1, "DD-r²SCAN": 1.9, "r²SCAN": 2.1}, "slopes_of_the_formation_energy": {"meV_per_%_of_biaxial_strain": {"(0 0 1)": {"HSE06": 20, "DD-r²SCAN": 52, "r²SCAN": 45}}, "meV_per_%_of_strain_under_uniaxial_stress": {"[1 0 0]": {"HSE06": 45, "DD-r²SCAN": 62, "r²SCAN": 56}, "[0 1 0]": {"HSE06": -26, "DD-r²SCAN": -13, "r²SCAN": -13}}}}, {"charge": -2, "net_spin_μB": 0, "structure_in_HSE06": {"point_group_within_0.1_Å": "-42m", "in_words": "One Zn has 4 O at 2.12 Å and 4 O at 2.42 Å, and lies on a site of Hf, which in the perfect crystal has 8 neighbours at a mean 2.19 Å.", "nearest_atoms_Å": ["Zn 0.00 0.00 0.00", "O 0.00 2.09 -0.38", "O 2.09 0.00 0.38", "O -2.09 0.00 0.38", "O 0.00 -2.09 -0.38", "O 0.00 -1.28 2.05", "O 1.28 0.00 -2.05", "O 0.00 1.28 2.05", "O -1.28 0.00 -2.05"]}, "Bader_charges_and_volumes_in_HSE06": "Zn +1.50 e and 8.6 Å³", "elastic_dipole_eV": {"HSE06": [2.3, 2.3, 9.9, 0.0, 0.0, 0.0], "DD-r²SCAN": [1.5, 1.5, 9.5, 0.0, 0.0, 0.0], "r²SCAN": [1.6, 1.6, 9.3, 0.0, 0.0, 0.0]}, "relaxation_volume_Å3": {"HSE06": 2.8, "DD-r²SCAN": 2.1, "r²SCAN": 2.3}, "relaxation_volume_with_the_Fermi_level_at_the_conduction_band_Å3": {"HSE06": -5.1, "DD-r²SCAN": -5.6, "r²SCAN": -5.7}, "slopes_of_the_formation_energy": {"meV_per_%_of_biaxial_strain": {"(0 0 1)": {"HSE06": 14, "DD-r²SCAN": 28, "r²SCAN": 26}}, "meV_per_%_of_strain_under_uniaxial_stress": {"[1 0 0], [0 1 0]": {"HSE06": 7, "DD-r²SCAN": 13, "r²SCAN": 12}}}}], "levels": [{"transition": "(0/-2)", "above_the_valence_band_eV": {"HSE06": 1.21, "DD-r²SCAN": 1.83, "r²SCAN": 0.28}, "growth_of_its_distance_from_the_valence_band_meV_per_GPa": {"HSE06": -1, "DD-r²SCAN": 1, "r²SCAN": 1}, "growth_of_its_distance_from_the_conduction_band_meV_per_GPa": {"HSE06": 26, "DD-r²SCAN": 23, "r²SCAN": 24}}], "agreement_of_the_methods": "Each of the defect's volumes and slopes has 3 methods. Of the 9 that aren't close to zero, they agree on every sign, and their range is a median 40% of the largest size.", "series_in_HSE06": {"hydrostatic_pressure": {"volume_change_%": [-1.5, 0.0, 1.5], "pressure_GPa": [3.61, 0.0, -3.33], "band_gap_eV": [7.323, 7.238, 7.152], "charge_0": {"change_in_formation_energy_meV": [49, 0, -89], "mean_distance_from_Zn_to_its_5_nearest_O_Å": [2.093, 2.109, 2.124]}, "charge_-2": {"change_in_formation_energy_meV": [50, 0, -70], "mean_distance_from_Zn_to_its_4_nearest_O_Å": [2.098, 2.123, 2.15]}, "(0/-2)_above_the_valence_band_eV": [1.214, 1.213, 1.223]}, "biaxial_strain_on_(0 0 1)": {"strain_%": [-2.0, -1.0, 0.0, 1.0, 2.0], "stress_GPa": [-9.11, -4.33, 0.0, 3.88, 7.31], "volume_change_per_unit_strain": 1.39, "band_gap_eV": [7.374, 7.32, 7.238, 7.15, 7.062], "rise_of_the_valence_top_beyond_its_mean_slope_meV": [-2, 1, 0, 5, 11], "charge_0": {"change_in_formation_energy_meV": [-165, -52, 0, -16, -112], "mean_distance_from_Zn_to_its_5_nearest_O_Å": [2.072, 2.089, 2.109, 2.132, 2.167]}, "charge_-2": {"change_in_formation_energy_meV": [-94, -34, 0, -13, -62], "mean_distance_from_Zn_to_its_4_nearest_O_Å": [2.052, 2.087, 2.123, 2.163, 2.205]}, "(0/-2)_above_the_valence_band_eV": [1.249, 1.222, 1.213, 1.215, 1.238]}, "uniaxial_stress_along_[1 0 0]_unless_another_is_named": {"strain_%": [-1.0, 0.0, 1.0], "stress_GPa": [-4.05, 0.0, 3.74], "volume_change_per_unit_strain": 0.66, "band_gap_eV": [7.277, 7.238, 7.197], "charge_0": {"direction": ["[1 0 0]", null, "[0 1 0]"], "change_in_formation_energy_meV": [-61, 0, -44], "mean_distance_from_Zn_to_its_5_nearest_O_Å": [2.105, 2.109, 2.129]}, "charge_-2": {"change_in_formation_energy_meV": [-17, 0, -6], "mean_distance_from_Zn_to_its_4_nearest_O_Å": [2.106, 2.123, 2.142]}, "(0/-2)_above_the_valence_band_eV": [1.235, 1.213, 1.232]}}, "run_times": ["HSE06 relaxation and search for lower states of the perfect supercell, in the DFT code (180 atoms): 38 s on one H200.", "HSE06 relaxation and search for lower states, in the DFT code, 2 runs (180 atoms): 44 to 52 s each on one H100.", "HSE06 relaxations and searches for lower states under strain of the perfect supercell, in the DFT code, 4 runs (180 atoms): 69 to 143 s each on one H200.", "HSE06 relaxations and searches for lower states under strain, in the DFT code, 2 runs (180 atoms): 282 to 297 s each on one H100.", "DD-r²SCAN relaxation and search for lower states of the perfect supercell, in the DFT code (180 atoms): 55 s on one H200.", "DD-r²SCAN relaxation and search for lower states, in the DFT code, 2 runs (180 atoms): 62 to 95 s each on one H100.", "r²SCAN relaxation and search for lower states of the perfect supercell, in the DFT code (180 atoms): 201 s on 16 vCPUs (AMD EPYC).", "r²SCAN relaxation and search for lower states, in the DFT code, 2 runs (180 atoms): 296 to 333 s each on 16 vCPUs (Intel Xeon)."]}